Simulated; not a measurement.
{"formula": "BaAgCmTe3", "space_group": "Cmcm", "property": "magnetic ground state among collinear orders", "method": {"name": "r²SCAN+rVV10", "program": "dft", "known_error": "On compounds of Ce, Yb and the actinides in our tests, it told rightly whether a magnet has a net moment or is an antiferromagnet in 29 of 41, and gave moments to 30 of 43 that have no magnetic order."}, "notes": ["The moments are spins alone, and a site's is that within a sphere whose radius is about 0.4 of its atom's shortest bond.", "The values with spin–orbit coupling rest on a further run, with no atom moved and the spins started along c. All the others leave it out.", "Nearly all the compounds of Cm from which the hull is built are copies of like elements' compounds, so a missing competing phase is likelier than usual.", "Without spin–orbit coupling, a narrow gap in r²SCAN+rVV10 of a compound of Sb, Te, Hg or Tl can be too wide as well as too narrow.", "With spin–orbit coupling a gap in r²SCAN+rVV10 is usually too narrow, so it needn't be nearer the real one than the gap without."], "caution": "Some of these results are doubtful; see the notes after them.", "structure": {"cell": {"a": 4.539, "b": 15.009, "c": 11.525}, "sites": [["Ag", "4c", 0, 0.4693, 0.25], ["Ba", "4c", 0, 0.7543, 0.25], ["Cm", "4a", 0, 0, 0], ["Te", "4c", 0, 0.0805, 0.25], ["Te", "8f", 0, 0.3594, 0.0542]], "relaxed_in": "r²SCAN+rVV10", "starting_structure": "a guess, made by putting other elements into another crystal's structure, with its cell estimated from like compounds, by learned potentials and a fit to DFT's volumes"}, "values": {"magnetic_order": "antiferromagnetic", "kind_of_order_is_decided_in_this_method": true, "net_moment_μB_per_formula_unit": 0.0, "site_moments_μB": {"Cm": [6.83, -6.83]}, "with_spin_orbit": {"sizes_of_spin_moments_μB": {"Cm": 6.67}}, "without_it_on_the_same_k_points": {"sizes_of_spin_moments_μB": {"Cm": 6.83}}, "list_of_orders": [{"order": "the ground state's order (spins opposed in all of the Cm–Cm pairs at 4.54 Å, none at 5.76 Å and half at 7.84 Å)", "energy_meV_per_magnetic_atom": -1.9}, {"order": "spins opposed in all of the Cm–Cm pairs at 4.54 Å, half at 5.76 Å and half at 7.84 Å", "energy_meV_per_magnetic_atom": -1.7}, {"order": "spins opposed in all of the Cm–Cm pairs at 4.54 Å, all at 5.76 Å and half at 7.84 Å", "energy_meV_per_magnetic_atom": -1.5}, {"order": "spins opposed in none of the Cm–Cm pairs at 4.54 Å, all at 5.76 Å and none at 7.84 Å", "energy_meV_per_magnetic_atom": -0.8}, {"order": "parallel spins", "energy_meV_per_magnetic_atom": 0}]}, "ground_state": {"method": "r²SCAN+rVV10", "program": "dft", "energy_above_hull_meV_per_atom": 0}, "notes_on_the_results": {"notes": ["By their coarse meshes of k-points, the list's energies can be several meV off.", "Spins are opposed in all of the Cm–Cm pairs at 4.54 Å and in none at 5.76 Å. The spins form alternating (110) layers, 4.3 Å apart.", "This is the lowest state found from nine collinear starts. The list's distances and energies, per Cm, are from rougher runs with fewer k-points, on the structure relaxed from parallel spins. With the full k-points, and relaxed only where that promised a gain, this state lies 1.3 meV per Cm below parallel spins. Relaxing this order promised next to no gain, so its structure is the one to which the parallel start relaxed. The list leaves out further states, from −0.8 up.", "The ground state's band edges weren't searched for again with spin–orbit coupling, so its gap with that may be too wide."]}}